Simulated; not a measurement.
{"property": "how strain changes a point defect's energies", "host": "monoclinic ZrO2", "formula": "ZrO2", "defect": "Fe on a site of Zr", "symbol": "Fe_Zr", "method": "Plane-wave PAW DFT, in a supercell of 144 sites with one k-point away from Γ, Gaussian smearing of 0.01 eV and no symmetry, at 0 K and without vibrations, dispersion or spin–orbit coupling. Each charge starts from its own lowest site, structure and spin, which a search of many sites, rebonded shapes and random moves had found in r²SCAN and HSE06, without strain. HSE06 relaxed the atoms to 0.005 eV/Å without strain, and to 0.01 at each strain of the series. DD-r²SCAN and r²SCAN each moved the atoms again, without strain. Each method has its own lattice and elastic constants, and its cutoff's middle is 510 eV in HSE06, 570 eV in DD-r²SCAN and 570 eV in r²SCAN. DD-r²SCAN is a dielectric-dependent global hybrid on r²SCAN, whose 20.6% of exact exchange is the inverse of r²SCAN's optical permittivity. Each relaxed cell was searched for lower electronic states, with an open shell's net spin held. A strained one starts from the unstrained structure and magnetic order, so another form may come lower under strain. Dipoles come from the stress less the perfect supercell's, averaged over the defect's own symmetry. Charged formation energies have Kumagai and Oba's correction, with r²SCAN's static permittivity and its slope in the strain. Their dipoles take the band edge's own slope, in place of the program's estimated offset.", "known_error": "Against measurements, and as a share of their mean size, HSE06 missed the volumes of 12 dopants in Si, Ge, GaAs and diamond by 20% on average, the pressure shifts of 16 levels in Si, Ge, GaAs and InP by 19%, and the traceless dipoles of 6 defects in Si and diamond by 26%, with every clear sign right. Most of those levels' shifts are largely the band's own. No other host was checked, and so no oxide or nitride.", "definitions": "Strain and stress are positive in tension. The conventional cell's a lies along x and its b in the plane of x and y, and tensors are listed as xx, yy, zz, yz, xz and xy. The elastic dipole is minus the formation energy's slope in the strain, with the atoms' chemical potentials fixed. The relaxation volume is that energy's slope in the pressure, where 1 Å³ is 6.24 meV/GPa. It's the crystal's change of volume at a fixed number of sites. An atom's listed neighbours are only its nearest, and may leave out bonds that are over about a tenth longer. A charged defect's values depend on where its electrons go, and have the Fermi level tied to the valence band's top unless they name the conduction band. Where a strain splits either edge, dipoles and slopes take its mean, while the series takes the highest valence state and the lowest conduction one. Under biaxial strain the crystal is a film on the named plane with a free face, and under uniaxial stress a bar along the named direction with free sides, both by linear elasticity. The values hold only for the printed form and its copies under the host's symmetry. Any form on an unlike site or along an unlike bond wasn't strained, though it can lie close in energy and have slopes of the other sign.", "notes": ["At the charge 0: Another spin lay close in the search, so the spin is uncertain.", "By the search it can also take the charge +1 and +2, at which it wasn't strained.", "All the methods share a supercell and k-point that needn't have the host's symmetry. Where an unpaired electron has nearly equal orbitals to choose from, that can pick one or turn the dipole."], "host_crystal": {"space_group": "P2_1/c", "a_b_c_Å": {"HSE06": [5.15, 5.197, 5.323], "DD-r²SCAN": [5.135, 5.199, 5.305], "r²SCAN": [5.153, 5.225, 5.33]}, "β_in_HSE06_degrees": 99.6, "volume_per_atom_Å3": {"HSE06": 11.71, "DD-r²SCAN": 11.65, "r²SCAN": 11.8}, "bulk_modulus_GPa": {"HSE06": 203, "DD-r²SCAN": 185, "r²SCAN": 176}, "elastic_constants_in_HSE06_GPa": {"C11": 344, "C12": 177, "C13": 107, "C15": 45, "C22": 393, "C23": 170, "C25": -6, "C33": 293, "C35": 1, "C44": 87, "C46": -10, "C55": 92, "C66": 130}, "band_gap_eV": {"HSE06": 5.3, "DD-r²SCAN": 6.02, "r²SCAN": 4.15}, "gap_under_pressure_meV_per_GPa": {"HSE06": -3.6, "DD-r²SCAN": 1.9, "r²SCAN": 0.8}, "dipole_to_add_per_unit_charge_for_the_conduction_band_in_HSE06_eV": [0.1, 3.7, -3.5, 0.0, -2.1, 0.0]}, "states": [{"charge": 0, "net_spin_μB": 4, "structure_in_HSE06": {"point_group_within_0.04_Å": "1", "in_words": "One Fe has 5 O at 1.81 to 2.02 Å, and lies 0.26 Å from a site of Zr, which in the perfect crystal has 7 neighbours at a mean 2.15 Å. The host's other largest moves are O by 0.31 Å. The largest moments, in μB, are 3.63 on Fe and 0.16 on O.", "nearest_atoms_Å": ["Fe 0.00 0.00 0.00", "O -1.49 1.02 -0.12", "O -0.61 -0.68 -1.63", "O 0.78 1.18 1.44", "O 1.56 -1.07 -0.66", "O -0.98 -1.50 0.93", "O 1.41 -1.31 2.05"]}, "Bader_charges_and_volumes_in_HSE06": "Fe +2.02 e and 7.4 Å³; the perfect host's O -1.36 e and 12.7 Å³; the perfect host's Zr +2.73 e and 9.8 Å³", "elastic_dipole_eV": {"HSE06": [-5.1, -7.5, -1.6, -3.5, 0.1, -3.9], "DD-r²SCAN": [-5.2, -8.6, -1.4, -3.5, 0.1, -4.0], "r²SCAN": [-5.1, -7.8, -1.4, -3.3, 0.1, -3.4]}, "relaxation_volume_Å3": {"HSE06": -3.0, "DD-r²SCAN": -2.7, "r²SCAN": -2.8}, "slopes_of_the_formation_energy": {"meV_per_%_of_biaxial_strain": {"(0 0 1)": {"HSE06": 112, "DD-r²SCAN": 124, "r²SCAN": 115}}, "meV_per_%_of_strain_under_uniaxial_stress": {"[1 0 0]": {"HSE06": 20, "DD-r²SCAN": 14, "r²SCAN": 17}}}}, {"charge": -1, "net_spin_μB": 5, "structure_in_HSE06": {"point_group_within_0.04_Å": "1", "in_words": "One Fe has 6 O at 1.95 to 2.31 Å, and lies on a site of Zr, which in the perfect crystal has 7 neighbours at a mean 2.15 Å. The largest moments, in μB, are 4.24 on Fe, 0.14 on O, 0.14 on O and 0.12 on O.", "nearest_atoms_Å": ["Fe 0.00 0.00 0.00", "O -1.60 1.10 -0.24", "O -1.04 -1.46 0.80", "O -0.66 -0.68 -1.82", "O 0.77 1.40 1.46", "O 1.65 -1.10 -0.89", "O 1.23 1.56 -1.17"]}, "Bader_charges_and_volumes_in_HSE06": "Fe +1.97 e and 8.1 Å³", "elastic_dipole_eV": {"HSE06": [-0.9, -6.2, -3.8, -0.8, 0.4, -1.7], "DD-r²SCAN": [-0.6, -7.4, -2.5, -0.7, 0.2, -1.9], "r²SCAN": [-0.6, -6.6, -2.6, -0.7, 0.0, -1.5]}, "relaxation_volume_Å3": {"HSE06": -2.4, "DD-r²SCAN": -1.5, "r²SCAN": -1.6}, "relaxation_volume_with_the_Fermi_level_at_the_conduction_band_Å3": {"HSE06": -1.8, "DD-r²SCAN": -1.8, "r²SCAN": -1.7}, "slopes_of_the_formation_energy": {"meV_per_%_of_biaxial_strain": {"(0 0 1)": {"HSE06": 36, "DD-r²SCAN": 55, "r²SCAN": 46}}, "meV_per_%_of_strain_under_uniaxial_stress": {"[1 0 0]": {"HSE06": -18, "DD-r²SCAN": -27, "r²SCAN": -24}}}}, {"charge": -2, "net_spin_μB": 4, "structure_in_HSE06": {"point_group_within_0.04_Å": "1", "in_words": "One Fe has 7 O at 2.09 to 2.46 Å, and lies on a site of Zr, which in the perfect crystal has 7 neighbours at a mean 2.15 Å. The largest moments, in μB, are 3.67 on Fe.", "nearest_atoms_Å": ["Fe 0.00 0.00 0.00", "O -1.74 1.12 -0.28", "O -1.16 -1.55 0.81", "O -0.71 -0.70 -1.90", "O 0.72 1.47 1.50", "O 1.70 -1.18 -0.99", "O 1.20 1.58 -1.20", "O 1.25 -1.15 1.78"]}, "Bader_charges_and_volumes_in_HSE06": "Fe +1.51 e and 9.7 Å³", "elastic_dipole_eV": {"HSE06": [7.7, 0.1, -2.1, -0.3, -0.6, -0.3], "DD-r²SCAN": [8.7, -0.8, 0.4, -0.3, -1.1, -0.3], "r²SCAN": [7.5, -1.7, -0.2, -0.4, -1.1, -0.4]}, "relaxation_volume_Å3": {"HSE06": 1.8, "DD-r²SCAN": 3.7, "r²SCAN": 3.1}, "relaxation_volume_with_the_Fermi_level_at_the_conduction_band_Å3": {"HSE06": 2.9, "DD-r²SCAN": 3.1, "r²SCAN": 2.8}, "slopes_of_the_formation_energy": {"meV_per_%_of_biaxial_strain": {"(0 0 1)": {"HSE06": -100, "DD-r²SCAN": -78, "r²SCAN": -64}}, "meV_per_%_of_strain_under_uniaxial_stress": {"[1 0 0]": {"HSE06": -83, "DD-r²SCAN": -96, "r²SCAN": -89}}}}], "levels": [{"transition": "(0/-1)", "above_the_valence_band_eV": {"HSE06": 0.8, "DD-r²SCAN": 1.0, "r²SCAN": 0.69}, "growth_of_its_distance_from_the_valence_band_meV_per_GPa": {"HSE06": 4, "DD-r²SCAN": 8, "r²SCAN": 8}, "growth_of_its_distance_from_the_conduction_band_meV_per_GPa": {"HSE06": -7, "DD-r²SCAN": -6, "r²SCAN": -7}}, {"transition": "(-1/-2)", "above_the_valence_band_eV": {"HSE06": 3.47, "DD-r²SCAN": 4.03, "r²SCAN": 3.05}, "growth_of_its_distance_from_the_valence_band_meV_per_GPa": {"HSE06": 26, "DD-r²SCAN": 32, "r²SCAN": 29}, "growth_of_its_distance_from_the_conduction_band_meV_per_GPa": {"HSE06": -30, "DD-r²SCAN": -30, "r²SCAN": -29}}], "agreement_of_the_methods": "Each of the defect's volumes and slopes has 3 methods. Of the 15 that aren't close to zero, they agree on every sign, and their range is a median 22% of the largest size. They agree on the order of the charges' volumes.", "series_in_HSE06": {"hydrostatic_pressure": {"volume_change_%": [-1.5, 0.0, 1.5], "pressure_GPa": [2.91, 0.0, -3.05], "band_gap_eV": [5.294, 5.296, 5.311], "charge_0": {"change_in_formation_energy_meV": [-57, 0, 52], "mean_distance_from_Fe_to_its_5_nearest_O_Å": [1.944, 1.944, 1.943]}, "charge_-1": {"change_in_formation_energy_meV": [-36, 0, 50], "mean_distance_from_Fe_to_its_5_nearest_O_Å": [2.06, 2.061, 2.063]}, "charge_-2": {"change_in_formation_energy_meV": [53, 0, -25], "mean_distance_from_Fe_to_its_6_nearest_O_Å": [2.183, 2.195, 2.21]}, "(0/-1)_above_the_valence_band_eV": [0.819, 0.798, 0.796], "(-1/-2)_above_the_valence_band_eV": [3.563, 3.474, 3.398]}, "biaxial_strain_on_(0 0 1)": {"strain_%": [-2.0, -1.0, 0.0, 1.0, 2.0], "stress_GPa": [-8.19, -4.09, 0.0, 3.97, 7.74], "volume_change_per_unit_strain": 1.05, "band_gap_eV": [5.553, 5.396, 5.296, 5.226, 5.17], "rise_of_the_valence_top_beyond_its_mean_slope_meV": [-42, -12, 0, -10, -36], "charge_0": {"change_in_formation_energy_meV": [-286, -129, 0, 96, 159], "mean_distance_from_Fe_to_its_5_nearest_O_Å": [1.92, 1.933, 1.944, 1.953, 1.958]}, "charge_-1": {"change_in_formation_energy_meV": [-62, -34, 0, 34, 62], "mean_distance_from_Fe_to_its_5_nearest_O_Å": [2.035, 2.048, 2.061, 2.073, 2.084]}, "charge_-2": {"change_in_formation_energy_meV": [239, 113, 0, -94, -177], "mean_distance_from_Fe_to_its_6_nearest_O_Å": [2.16, 2.177, 2.195, 2.214, 2.233]}, "(0/-1)_above_the_valence_band_eV": [1.021, 0.893, 0.798, 0.736, 0.701], "(-1/-2)_above_the_valence_band_eV": [3.775, 3.62, 3.474, 3.345, 3.234]}, "uniaxial_stress_along_[1 0 0]": {"strain_%": [-1.0, 0.0, 1.0], "stress_GPa": [-2.3, 0.0, 2.43], "volume_change_per_unit_strain": 0.47, "band_gap_eV": [5.296, 5.296, 5.285], "charge_0": {"change_in_formation_energy_meV": [-19, 0, 19], "mean_distance_from_Fe_to_its_5_nearest_O_Å": [1.943, 1.944, 1.946]}, "charge_-1": {"change_in_formation_energy_meV": [20, 0, -17], "mean_distance_from_Fe_to_its_5_nearest_O_Å": [2.06, 2.061, 2.063]}, "charge_-2": {"change_in_formation_energy_meV": [84, 0, -83], "mean_distance_from_Fe_to_its_6_nearest_O_Å": [2.192, 2.195, 2.2]}, "(0/-1)_above_the_valence_band_eV": [0.837, 0.798, 0.762], "(-1/-2)_above_the_valence_band_eV": [3.538, 3.474, 3.407]}}, "run_times": ["HSE06 relaxation and search for lower states of the perfect supercell, in the DFT code (144 atoms): 37 s on one H200.", "HSE06 relaxation and search for lower states, in the DFT code, 3 runs (144 atoms): 32 to 63 s each on one H100.", "HSE06 relaxations and searches for lower states under strain of the perfect supercell, in the DFT code, 2 runs (144 atoms): 54 to 107 s each on one H100.", "HSE06 relaxations and searches for lower states under strain of the perfect supercell, in the DFT code (144 atoms): 51 s on one H200.", "HSE06 relaxations and searches for lower states under strain, in the DFT code, 3 runs (144 atoms): 169 to 419 s each on one H100.", "DD-r²SCAN relaxation and search for lower states of the perfect supercell, in the DFT code (144 atoms): 49 s on one H200.", "DD-r²SCAN relaxation and search for lower states, in the DFT code, 3 runs (144 atoms): 43 to 81 s each on one H100.", "r²SCAN relaxation and search for lower states of the perfect supercell, in the DFT code (144 atoms): 147 s on 8 vCPUs (AMD EPYC).", "r²SCAN relaxation and search for lower states, in the DFT code, 3 runs (144 atoms): 281 to 929 s each on 8 vCPUs (AMD EPYC 9755, Intel Xeon)."]}